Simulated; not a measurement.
{"property": "segregation of a dopant, solute or vacancy to a planar fault", "host": "SiC", "host_structure": "4H", "fault": "quadruple Shockley stacking fault (4,4) on (0 0 0 1)", "guest": "Al on a site of C, at a charge of −1", "series": ["Guests on sites of C at the quadruple Shockley stacking fault (4,4) on (0 0 0 1) in 4H-SiC"], "definition": "A segregation energy is that of the cell with the guest at a site, less that with it at the reference, 13.5 Å from the fault's middle. A negative one means that the fault binds the guest. The fault's numbers are Zhdanov's, counted towards the Si face. The cell has a uniform background of opposite charge, and no free carriers. The record is for this charge alone, which needn't be the stable one. The fault is polar: in r²SCAN an electron's potential energy steps by −0.251 eV across it, as the height rises towards the cation face. So a negative guest lies 0.251 eV higher anywhere below the fault, until free carriers screen the step. Its energies are shifted to count from the crystal on the other side, with the repeated cell's own field taken out. Every method takes r²SCAN's step, so they agree more than they otherwise would. The perfect crystal has two unlike sites, and the reference is the lower, which is cubic. Far from the fault the hexagonal one lies 0.057 eV higher in r²SCAN, and that much of such a site's energy isn't the fault's doing.", "method": "r²SCAN in VASP 6.6.1, with plane waves and PAW, in a fixed periodic cell of 288 sites, in which the faults lie 30 Å apart and the guest 10.7 Å from its images. The learned potential PET-MAD, which knows no charge, relaxed 24 starts, with the guest or its neighbours pushed off each site. r²SCAN relaxed every atom, from each ideal site, shaken and without symmetry. It took the PAW files C, Si and Al, and our own optimiser moved the atoms. Any Bader charges are critic2's, on VASP's grid, and any moments are within the PAW spheres. The plane waves had a cutoff of 500 eV, with Gaussian smearing of 0.01 eV, and energies are taken to zero width. The k-mesh was 2×2×1, shifted off Γ. Each final structure was run with and without spin, unless it had closed shells and a gap of over 0.4 eV, and the lower state kept. HSE06 and PBEsol repeated the main sites as single points on r²SCAN's structures, at 500 and 500 eV. The structures were scaled by 1.001 for PBEsol, which brings the pure host to that functional's own volume. HSE06 began from r²SCAN's spin, at the one k-point (¼, ¼, ¼) and with a coarser grid for the orbitals, and its energies add r²SCAN's change from those to its own mesh and grid. There is no spin–orbit coupling, and no vibration or temperature. Neighbours are listed out to 2.30 Å, or to 1.22 times the nearest one's distance if that is more. The clean fault's and the perfect crystal's values are from smaller cells, with their own meshes and cutoffs. VASP's warning BRMIX is harmless where it comes from starting a charged cell with neutral atoms' densities.", "known_errors": "No segregation energy has been checked against a measurement. Wider or longer cells moved ten guests' energies by 0.003 eV (3%) on average, and at most by 0.019. A search with about three times the starts, and harder shakes, changed one of 32 cases drawn at random by over 0.01 eV: an interstitial H, by 0.08. None of those guests had a lone pair. Any checks and tests that are quoted were made in another program, our DFT code, on like cells. On 33 cases in semiconductors, the two programs' segregation energies differed on average by 0.005 eV (2%) in r²SCAN and 0.004 (2%) in HSE06, and at most by 0.04 of 1.5 eV.", "segregation_energy_on_the_site_nearest_the_fault's_middle_eV": {"r2SCAN": 0.125, "HSE06": 0.107, "PBEsol": 0.092}, "agreement": "The methods agree on the sign. They span 0.033, or 31% of their mean size.", "lowest_site_near_the_fault": {"height_ang": -1.58, "segregation_energy_eV": {"r2SCAN": 0.083, "HSE06": 0.079, "PBEsol": 0.077}}, "sites": [{"height_ang": 0.95, "segregation_energy_eV": {"r2SCAN": 0.125, "HSE06": 0.107, "PBEsol": 0.092}, "r2SCAN": {"without_the_guest": {"stacking": "hexagonal", "neighbours_ang": "3 Si at 1.883, 1 Si at 1.893"}, "neighbours_ang": "3 Si at 2.175, 1 Si at 2.206", "move_off_the_site_ang": 0.01, "bader_charge_e": 1.9, "gap_on_a_mesh_that_misses_the_band_edges_eV": 0.97}}, {"height_ang": -1.58, "segregation_energy_eV": {"r2SCAN": 0.083, "HSE06": 0.079, "PBEsol": 0.077}, "r2SCAN": {"without_the_guest": {"stacking": "cubic", "neighbours_ang": "4 Si at 1.885"}, "neighbours_ang": "4 Si at 2.178", "move_off_the_site_ang": 0.03, "bader_charge_e": 1.9, "gap_on_a_mesh_that_misses_the_band_edges_eV": 0.9}}, {"height_ang": 3.46, "segregation_energy_eV": {"r2SCAN": 0.113}, "r2SCAN": {"without_the_guest": {"stacking": "cubic", "neighbours_ang": "4 Si at 1.884"}, "neighbours_ang": "3 Si at 2.176, 1 Si at 2.182", "move_off_the_site_ang": 0.01, "bader_charge_e": 2.0, "gap_on_a_mesh_that_misses_the_band_edges_eV": 0.93}}, {"height_ang": -4.09, "segregation_energy_eV": {"r2SCAN": 0.187}, "r2SCAN": {"without_the_guest": {"stacking": "cubic", "neighbours_ang": "3 Si at 1.883, 1 Si at 1.888"}, "neighbours_ang": "3 Si at 2.176, 1 Si at 2.182", "move_off_the_site_ang": 0.0, "bader_charge_e": 2.0, "gap_on_a_mesh_that_misses_the_band_edges_eV": 0.82}}, {"height_ang": 13.52, "role": "the reference", "stands_at_eV": 0.0, "r2SCAN": {"without_the_guest": {"stacking": "cubic", "neighbours_ang": "4 Si at 1.885"}, "neighbours_ang": "4 Si at 2.175", "move_off_the_site_ang": 0.01, "bader_charge_e": 1.9, "gap_on_a_mesh_that_misses_the_band_edges_eV": 0.8}}, {"height_ang": -14.15, "segregation_energy_eV": {"r2SCAN": 0.308}, "r2SCAN": {"without_the_guest": {"stacking": "hexagonal", "neighbours_ang": "3 Si at 1.883, 1 Si at 1.892"}, "neighbours_ang": "3 Si at 2.173, 1 Si at 2.200", "move_off_the_site_ang": 0.01, "bader_charge_e": 1.9, "gap_on_a_mesh_that_misses_the_band_edges_eV": 0.73}}], "clean_fault_r2SCAN": {"energy_mJ_per_m2": -4.2, "expansion_along_the_normal_ang": -0.015, "volume_for_each_site_ang3": 10.31}, "perfect_crystal_r2SCAN": {"space_group": "P6_3mc (186)", "unstrained_cell_to_which_the_indices_refer": {"a_ang": 3.076, "b_ang": 3.076, "c_ang": 10.071, "alpha": 90.0, "beta": 90.0, "gamma": 120.0}, "bulk_modulus_at_fixed_shape_and_sites_GPa": 228, "unstrained_gap_on_its_own_denser_mesh_eV": 2.61}, "structures_r2SCAN": {"about": "The atoms are those nearest the guest, in Å from it, with z along the fault's normal.", "cell_ang": [[9.228, -5.328, 0.0], [0.0, 10.655, 0.0], [0.0, 0.0, 30.199]], "at_a_height_of_0.95_ang": ["Al 0.000 0.000 0.000", "Si 0.000 2.049 0.731", "Si 1.774 -1.024 0.731", "Si -1.774 -1.025 0.731", "Si 0.000 0.000 -2.206", "C 1.593 -2.742 -0.015", "C 1.579 2.751 -0.015", "C 3.172 -0.008 -0.015", "C -1.593 -2.743 -0.015", "C -3.172 -0.008 -0.015", "C -1.579 2.751 -0.015", "C -1.589 -0.917 2.610", "C 0.000 1.834 2.610", "C 1.588 -0.917 2.610", "C -1.590 -0.918 -2.632", "C 0.000 1.836 -2.632", "C 1.591 -0.918 -2.633"], "at_the_reference": ["Al 0.000 0.000 0.000", "Si 0.000 0.000 -2.173", "Si -1.770 1.022 0.748", "Si 0.000 -2.043 0.748", "Si 1.770 1.022 0.748", "Si 0.000 0.000 3.140", "C 1.588 -2.745 0.016", "C 1.584 2.748 0.016", "C 3.172 -0.002 0.016", "C -1.588 -2.746 0.016", "C -3.172 -0.002 0.016", "C -1.584 2.748 0.016", "C -1.591 -0.918 -2.592", "C 0.000 1.836 -2.592", "C 1.590 -0.918 -2.592", "C -1.589 0.918 2.631", "C 0.000 -1.836 2.632", "C 1.590 0.918 2.631"]}, "run_times": ["r²SCAN relaxation of the perfect crystal, in VASP (8 atoms): 614 s on 16 vCPUs (AMD EPYC).", "r²SCAN relaxation of a fault, with single points of it and of the perfect crystal, in VASP, 2 runs (24 to 48 atoms): 314 to 863 s each on 32 vCPUs (AMD EPYC).", "a search of a guest's sites and forms on the learned potential PET-MAD (288 atoms): 187 s on 16 vCPUs (Intel Xeon).", "r²SCAN runs of the wide cell without a guest, in VASP, 2 runs (288 atoms): 836 to 7,071 s each on 32 vCPUs (AMD EPYC).", "r²SCAN relaxation and single point of a guest at one site, in VASP, 6 runs (288 atoms): 4,020 to 6,784 s each on 32 vCPUs (AMD EPYC).", "HSE06 single points on r²SCAN's structures, in VASP, 3 runs (288 atoms): 2,424 to 4,418 s each on 32 vCPUs (AMD EPYC).", "PBEsol search for the perfect crystal's volume, in VASP (8 atoms): 41 s on 16 vCPUs (AMD EPYC).", "PBEsol single points on r²SCAN's structures, in VASP, 3 runs (288 atoms): 356 to 368 s each on 32 vCPUs (AMD EPYC)."]}